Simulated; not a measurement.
{"material": "Pm-3m PrHg(110) on Pnma CaSc₂O₄(100)", "family": "metals on semiconductors and insulators", "design": {"substrate": "CaSc2O4", "film": "PrHg", "fit": 1}, "method": "One abrupt interface between two stoichiometric slabs in vacuum, at 0 K, with the film strained to the substrate. Indices are on the axes of each space group's standard setting. Each crystal was relaxed beforehand in r²SCAN+rVV10 in VASP. The learned potential PET-MAD ranked its faces and endings, and with D3 chose the arrangement, and but for magnetic metals and some other magnets set the film's thinning and inner displacements and each slab's far face, which DFT holds as they are. r²SCAN+rVV10 in our DFT code (PAW, 480 eV, dipole correction) relaxed up to 6 Å on each side of the interface, and the same atoms of each slab alone, for up to three pairs of endings. The values are those of the pair with the highest work of separation less the cost of its two cuts, which is the potential's less what the bare slabs gain in DFT. Band edges are those of the unstrained bulk crystals in HSE06, plus any spin–orbit shift from r²SCAN in VASP, lined up by the atoms' potentials in each slab's middle, and followed to the interface along any field there.", "check_against_measurements": {"summary": "The barriers were compared with published measurements on 249 pairs, whatever face was measured and with a pair's two barriers related by its measured gap, and were 0.45 eV off for electrons and 0.53 for holes (root mean square), with the largest misses on wide gaps. Their differences between two substrates under one metal beat predicting none, though for electrons only narrowly without the gaps of over 5 eV, but those between two metals on one substrate didn't: they were 0.44 eV off against 0.38, though 70% of those measured at 0.2 eV or more had the right sign. The works were compared with those of 62 pairs, mostly from liquid drops on ceramics or glass and then raised by 28% (the median by which the solid metals' calculated surface energies exceed their liquids' measured surface tensions), and were 0.76 J/m² too high on average, most of all on nitrides, SiC and diamond, and their differences were worse than predicting none (1.04 against 0.54 J/m²). The dipole is unchecked. Where two metals' barriers were calculated to differ by 0.65 eV or more, the measured difference was typically a third of that, so a ranking of metals is the calculation's, and may not hold in real contacts. The 25 electron barriers that were calculated at 0.6 eV or less, with 1.5 eV or more for holes, were 0.5 eV too low on average. About a fifth of the library was added after this comparison: most of its magnets, ordered alloys and semimetals, every crystal of over 24 atoms, and those with Pr, Nd or a noble gas. Eleven electron barriers with those metals, seven of them Cr's, were then 0.77 eV off, or 0.43 without Cr on BN, which was 2.2 eV too low. Three more were stopped unfinished.", "properties": {"electron barrier": {"bar": "missed, with an error in a change of substrate of 0.63 eV, against a bar of 0.40 and 1.31 for predicting no change", "least_change_taken_as_resolved": "0.65 eV"}, "hole barrier": {"bar": "missed, with an error in a change of substrate of 0.80 eV, against a bar of 0.40 and 1.71 for predicting no change", "least_change_taken_as_resolved": "0.8 eV"}}, "failed": {"a barrier's change between two metals on one substrate": "an error of 0.44 eV, against a bar of 0.40 and 0.38 for predicting no change", "work of separation": "an error in a change of 1.04 J/m², against a bar of 0.45 and 0.54 for predicting no change"}}, "known_limit": "Against measurements of liquid metals on crystals with a gap, this method's works of separation did worse than predicting no change. They are those of ideal, clean faces, and can be many times the measured ones, above all on diamond, SiC and nitrides.", "warnings": ["The 4f electrons of Pr are held in the core, as for a trivalent atom, by pslibrary's PAW files with an added f projector that was set by agreement with VASP.", "Only those faces of CaSc₂O₄ that have small cells were tried, so it may have one of lower energy.", "Nothing tests how far the two crystals would react in time, or whether this interface could be grown. Other faces, endings or oxygen contents can give very different values."], "caution": "Some of these results are doubtful; see the notes after them.", "substrate": {"formula": "CaSc2O4", "space_group": "Pnma", "lattice_lengths_A": [9.422, 3.139, 11.103], "face": "(100)", "cells_in_the_ending": 1, "outer_planes_before_relaxing": "Ca, O at 0.3 Å, O at 1.1 Å, Sc₂O at 1.6 Å (the cut goes through a plane of Ca₂, and leaves it partly filled, with Ca)", "on_the_relaxed_bare_face": "each element's outermost atom lies at a depth of 0.0 Å for Ca, 0.1 Å for O and 1.3 Å for Sc", "hse06_gap_eV": 5.2, "r2scan_rvv10_gap_without_spin_orbit_coupling_eV": 3.99, "spin_orbit_coupling_included": false, "bare_ionisation_energy_eV": 5.53, "bare_electron_affinity_eV": 0.33}, "film": {"formula": "PrHg", "space_group": "Pm-3m", "lattice_lengths_A": [3.825, 3.825, 3.825], "face": "(110)", "cells_in_the_ending": 1, "outer_planes_before_relaxing": "PrHg, PrHg at 2.7 Å", "on_the_relaxed_bare_face": "each element's outermost atom lies at a depth of 0.0 Å for Pr and 0.0 Å for Hg", "note": "The lattice lengths are the unstrained crystal's, and the bare levels the strained film's.", "bare_work_function_eV": 3.38}, "fit": "5 cells of PrHg(110) on 3 of CaSc₂O₄(100), with [1-1-2] along [010], in 104.6 Å² and 218 atoms; the film is strained by +0.5% and +0.5% in the plane and −0.4% along its normal", "values": {"electron_barrier_eV": 0.9, "hole_barrier_eV": 4.3, "work_of_separation_J_per_m2": 1.16, "shortest_distance_across_A": 2.4, "interface_dipole_eV": 2.15}, "standard_errors": {}, "definitions": {"electron_barrier_eV": "The substrate's conduction edge less the Fermi level.", "hole_barrier_eV": "The Fermi level less the substrate's valence edge.", "work_of_separation_J_per_m2": "The energy to part the interface into two relaxed slabs, with the film still strained.", "shortest_distance_across_A": "The shortest distance between an atom of the substrate and one of the film.", "interface_dipole_eV": "How far joining raises the film's levels against the substrate's, from where a common vacuum level puts them."}, "search": ["the learned potential PET-MAD, with D3's dispersion, relaxed 32 placings, and has a work of separation of 1.31 J/m² for this one", "CaSc₂O₄ ends, before relaxing and in one cell of its face, in Ca, O at 0.3 Å, O at 1.1 Å, Sc₂O at 1.6 Å (the cut goes through a plane of Ca₂, and leaves it partly filled, with Ca)", "PrHg ends, before relaxing and in one cell of its face, in PrHg, PrHg at 2.7 Å", "the potential has no spin, and was given La in place of Pr"], "other_endings": [], "bonding": "shortest distance across 2.40 Å (Pr–O, the film's atom first); contacts within 1.17 times their covalent radii and 0.7 Å of both atoms' shortest: Pr–O 7.7 per nm² at 2.40–3.12 Å, Hg–Ca 3.8 per nm² at 3.08–3.47 Å, Hg–Sc 1.0 per nm² at 3.40 Å, Pr–Ca 3.8 per nm² at 3.57–3.76 Å, Pr–Sc 1.0 per nm² at 3.80 Å", "structure": {"cell_A": [[-9.418, 0.0, 0.0], [-3.139, -11.103, 0.0], [0.0, 0.0, 44.8]], "symbols": "Ca O O Sc O Sc O O Sc Sc O O O Ca Ca O O Sc O Sc O O Sc Sc O O O Ca Ca O O Sc O Sc O O Sc Sc O O O Ca Ca O O O Sc Sc O O Sc Sc O O O Ca Ca O O Sc O Sc O O Sc Sc O O O Ca Ca O O Sc O Sc O O Sc Sc O O O Ca Ca O O Sc O Sc O O Sc Sc O O O Ca Ca O O O Sc Sc O O Sc Sc O O O Ca Ca O O Sc O Sc O O Sc Sc O O O Ca Ca O O Sc O Sc O O Sc Sc O O O Ca Ca O O Sc O Sc O O Sc Sc O O O Ca Ca O O O Sc Sc O O Sc Sc O O O Ca Pr Hg Pr Hg Pr Hg Pr Hg Pr Hg Pr Hg Pr Hg Pr Hg Pr Hg Pr Hg Pr Hg Pr Hg Pr Hg Pr Hg Pr Hg Pr Hg Pr Hg Pr Hg Pr Hg Pr Hg Pr Hg Pr Hg Pr Hg Pr Hg Pr Hg", "substrate_atoms": 168, "positions_from_the_learned_potential_A": [[-7.06, -1.83, 6.68], [-8.63, -3.46, 6.82], [-8.63, -0.23, 7.38], [-7.06, -9.94, 8.08], [-7.06, -6.35, 7.98], [-7.06, -4.37, 7.97], [-8.63, -8.81, 8.55], [-7.06, -2.34, 8.94], [-8.63, -6.79, 9.18], [-8.63, -1.22, 9.53], [-8.63, -4.67, 9.43], [-7.06, -10.84, 9.85], [-7.06, -7.48, 10.65], [-8.63, -9.28, 11.02], [-7.06, -3.93, 11.06], [-8.63, -1.9, 11.44], [-8.63, -5.29, 12.22], [-7.06, -6.74, 12.63], [-7.06, -10.26, 12.63], [-7.06, -1.25, 12.72], [-8.63, -7.95, 13.19], [-7.06, -3.15, 13.58], [-8.63, -9.86, 14.06], [-8.63, -4.36, 14.14], [-8.63, -0.84, 14.14], [-7.06, -5.81, 14.56], [-7.06, -9.19, 15.35], [-8.63, -7.25, 15.69], [-7.06, -1.7, 15.8], [-8.63, -3.64, 16.14], [-8.63, -0.26, 16.93], [-7.06, -9.91, 17.35], [-7.06, -6.4, 17.35], [-7.06, -4.31, 17.43], [-8.63, -8.7, 17.9], [-7.06, -2.4, 18.3], [-8.63, -6.8, 18.77], [-8.63, -1.19, 18.85], [-8.63, -4.71, 18.85], [-7.06, -10.84, 19.27], [-7.07, -7.47, 20.07], [-8.63, -9.45, 20.3], [-7.06, -3.8, 20.49], [-8.65, -1.94, 20.95], [-8.63, -5.26, 21.66], [-7.05, -10.3, 21.99], [-7.07, -6.73, 21.96], [-7.05, -1.31, 22.38], [-8.61, -7.9, 22.6], [-7.07, -3.25, 23.03], [-8.64, -9.82, 23.31], [-8.64, -4.42, 23.58], [-8.71, -0.8, 23.65], [-7.05, -5.78, 24.2], [-7.1, -9.41, 24.66], [-8.65, -7.31, 24.96], [-3.92, -1.83, 6.68], [-5.49, -3.46, 6.82], [-5.49, -0.23, 7.38], [-3.92, -9.94, 8.08], [-3.92, -6.35, 7.98], [-3.92, -4.37, 7.97], [-5.49, -8.81, 8.55], [-3.92, -2.34, 8.94], [-5.49, -6.79, 9.18], [-5.49, -1.22, 9.53], [-5.49, -4.67, 9.43], [-3.92, -10.84, 9.85], [-3.92, -7.48, 10.65], [-5.5, -9.28, 11.02], [-3.92, -3.93, 11.06], [-5.49, -1.9, 11.44], [-5.49, -5.29, 12.22], [-3.92, -6.74, 12.63], [-3.92, -10.26, 12.63], [-3.92, -1.25, 12.72], [-5.49, -7.95, 13.19], [-3.92, -3.15, 13.58], [-5.49, -9.86, 14.06], [-5.49, -4.36, 14.14], [-5.49, -0.84, 14.14], [-3.92, -5.81, 14.56], [-3.92, -9.19, 15.35], [-5.49, -7.25, 15.69], [-3.92, -1.7, 15.8], [-5.49, -3.64, 16.14], [-5.49, -0.26, 16.93], [-3.92, -9.91, 17.35], [-3.92, -6.4, 17.35], [-3.92, -4.31, 17.43], [-5.49, -8.7, 17.9], [-3.92, -2.4, 18.3], [-5.49, -6.8, 18.77], [-5.49, -1.19, 18.85], [-5.49, -4.71, 18.85], [-3.92, -10.84, 19.27], [-3.93, -7.47, 20.05], [-5.5, -9.44, 20.34], [-3.92, -3.83, 20.48], [-5.51, -1.89, 20.95], [-5.52, -5.29, 21.65], [-3.94, -10.33, 22.0], [-3.93, -6.75, 21.97], [-3.93, -1.29, 22.25], [-5.53, -7.93, 22.54], [-3.92, -3.25, 22.91], [-5.47, -9.87, 23.38], [-5.46, -4.38, 23.52], [-5.4, -0.77, 23.68], [-3.92, -5.87, 23.9], [-3.91, -9.09, 24.53], [-5.47, -7.39, 24.89], [-0.78, -1.83, 6.68], [-2.35, -3.46, 6.82], [-2.35, -0.23, 7.38], [-10.2, -9.94, 8.08], [-10.2, -6.35, 7.98], [-10.2, -4.37, 7.97], [-11.77, -8.81, 8.55], [-0.78, -2.34, 8.94], [-2.35, -6.79, 9.18], [-2.35, -1.22, 9.53], [-2.35, -4.67, 9.43], [-10.2, -10.84, 9.85], [-10.2, -7.48, 10.65], [-11.77, -9.28, 11.02], [-10.2, -3.93, 11.06], [-2.35, -1.9, 11.44], [-2.35, -5.29, 12.22], [-10.2, -6.74, 12.63], [-10.2, -10.26, 12.63], [-0.78, -1.25, 12.72], [-2.35, -7.95, 13.19], [-10.2, -3.15, 13.58], [-11.77, -9.86, 14.06], [-2.35, -4.36, 14.14], [-2.35, -0.84, 14.14], [-10.2, -5.81, 14.56], [-10.2, -9.19, 15.35], [-2.35, -7.25, 15.69], [-0.78, -1.7, 15.8], [-2.35, -3.64, 16.14], [-2.35, -0.26, 16.93], [-10.2, -9.91, 17.35], [-10.2, -6.4, 17.35], [-10.2, -4.31, 17.43], [-11.77, -8.7, 17.9], [-0.78, -2.4, 18.3], [-2.35, -6.8, 18.77], [-2.35, -1.19, 18.85], [-2.35, -4.71, 18.85], [-10.2, -10.84, 19.27], [-10.19, -7.48, 20.05], [-11.77, -9.44, 20.35], [-10.2, -3.85, 20.41], [-2.33, -1.93, 20.93], [-2.33, -5.25, 21.64], [-10.21, -10.32, 22.06], [-10.2, -6.73, 21.97], [-0.77, -1.28, 22.18], [-2.34, -7.95, 22.49], [-10.2, -3.1, 23.33], [-11.8, -9.86, 23.41], [-2.37, -4.38, 23.55], [-2.38, -0.79, 23.84], [-10.23, -5.88, 23.91], [-10.22, -9.12, 24.76], [-2.39, -7.27, 24.81], [-4.01, -7.01, 38.12], [-4.01, -10.35, 37.97], [-5.57, -9.23, 35.25], [-2.43, -8.12, 35.46], [-4.01, -7.01, 32.54], [-4.01, -10.34, 32.54], [-5.95, -9.66, 29.95], [-2.57, -8.73, 30.02], [-3.71, -6.59, 28.16], [-4.33, -9.83, 27.29], [-4.01, -0.35, 38.12], [-4.01, -3.69, 37.97], [-5.57, -2.57, 35.25], [-2.43, -1.46, 35.46], [-4.01, -0.35, 32.54], [-4.01, -3.68, 32.54], [-5.24, -2.66, 29.65], [-2.47, -1.43, 28.39], [-4.15, -0.49, 25.76], [-3.86, -3.69, 26.64], [-7.15, -4.79, 38.12], [-7.15, -8.13, 37.97], [-8.71, -7.01, 35.25], [-5.57, -5.9, 35.46], [-7.15, -4.79, 32.54], [-7.15, -8.12, 32.54], [-9.21, -7.04, 29.45], [-6.08, -6.11, 30.0], [-7.02, -4.71, 26.96], [-6.92, -7.97, 27.53], [-10.29, -9.24, 38.12], [-7.15, -1.47, 37.97], [-8.71, -0.35, 35.25], [-8.71, -10.34, 35.46], [-10.29, -9.23, 32.54], [-7.15, -1.46, 32.54], [-9.0, -0.8, 29.66], [-9.03, -10.55, 29.75], [-10.55, -9.62, 27.06], [-7.0, -1.58, 27.2], [-0.87, -2.57, 38.12], [-10.29, -5.91, 37.97], [-2.43, -4.79, 35.25], [-8.71, -3.68, 35.46], [-0.87, -2.57, 32.54], [-10.29, -5.9, 32.54], [-2.23, -4.33, 29.73], [-8.41, -3.86, 29.73], [-0.52, -1.72, 25.5], [-10.25, -4.87, 26.77]], "relaxed_positions_A": [[-7.06, -1.83, 6.68], [-8.63, -3.46, 6.82], [-8.63, -0.23, 7.38], [-7.06, -9.94, 8.08], [-7.06, -6.35, 7.98], [-7.06, -4.37, 7.97], [-8.63, -8.81, 8.55], [-7.06, -2.34, 8.94], [-8.63, -6.79, 9.18], [-8.63, -1.22, 9.53], [-8.63, -4.67, 9.43], [-7.06, -10.84, 9.85], [-7.06, -7.48, 10.65], [-8.63, -9.28, 11.02], [-7.06, -3.93, 11.06], [-8.63, -1.9, 11.44], [-8.63, -5.29, 12.22], [-7.06, -6.74, 12.63], [-7.06, -10.26, 12.63], [-7.06, -1.25, 12.72], [-8.63, -7.95, 13.19], [-7.06, -3.15, 13.58], [-8.63, -9.86, 14.06], [-8.63, -4.36, 14.14], [-8.63, -0.84, 14.14], [-7.06, -5.81, 14.56], [-7.06, -9.19, 15.35], [-8.63, -7.25, 15.69], [-7.06, -1.7, 15.8], [-8.63, -3.64, 16.14], [-8.63, -0.26, 16.93], [-7.06, -9.91, 17.35], [-7.06, -6.4, 17.35], [-7.06, -4.31, 17.43], [-8.63, -8.7, 17.9], [-7.06, -2.4, 18.3], [-8.63, -6.8, 18.77], [-8.63, -1.19, 18.85], [-8.63, -4.71, 18.85], [-7.06, -10.84, 19.27], [-7.07, -7.45, 20.05], [-8.64, -9.45, 20.36], [-7.06, -3.78, 20.52], [-8.66, -1.93, 20.92], [-8.64, -5.25, 21.66], [-7.06, -10.3, 21.98], [-7.06, -6.72, 21.98], [-7.06, -1.3, 22.41], [-8.62, -7.91, 22.57], [-7.06, -3.27, 22.97], [-8.64, -9.83, 23.37], [-8.63, -4.41, 23.56], [-8.71, -0.81, 23.64], [-7.05, -5.8, 24.12], [-7.08, -9.44, 24.66], [-8.68, -7.28, 24.93], [-3.92, -1.83, 6.68], [-5.49, -3.46, 6.82], [-5.49, -0.23, 7.38], [-3.92, -9.94, 8.08], [-3.92, -6.35, 7.98], [-3.92, -4.37, 7.97], [-5.49, -8.81, 8.55], [-3.92, -2.34, 8.94], [-5.49, -6.79, 9.18], [-5.49, -1.22, 9.53], [-5.49, -4.67, 9.43], [-3.92, -10.84, 9.85], [-3.92, -7.48, 10.65], [-5.5, -9.28, 11.02], [-3.92, -3.93, 11.06], [-5.49, -1.9, 11.44], [-5.49, -5.29, 12.22], [-3.92, -6.74, 12.63], [-3.92, -10.26, 12.63], [-3.92, -1.25, 12.72], [-5.49, -7.95, 13.19], [-3.92, -3.15, 13.58], [-5.49, -9.86, 14.06], [-5.49, -4.36, 14.14], [-5.49, -0.84, 14.14], [-3.92, -5.81, 14.56], [-3.92, -9.19, 15.35], [-5.49, -7.25, 15.69], [-3.92, -1.7, 15.8], [-5.49, -3.64, 16.14], [-5.49, -0.26, 16.93], [-3.92, -9.91, 17.35], [-3.92, -6.4, 17.35], [-3.92, -4.31, 17.43], [-5.49, -8.7, 17.9], [-3.92, -2.4, 18.3], [-5.49, -6.8, 18.77], [-5.49, -1.19, 18.85], [-5.49, -4.71, 18.85], [-3.92, -10.84, 19.27], [-3.93, -7.46, 20.03], [-5.5, -9.43, 20.37], [-3.93, -3.83, 20.51], [-5.51, -1.88, 20.91], [-5.51, -5.29, 21.66], [-3.93, -10.33, 21.99], [-3.93, -6.75, 21.99], [-3.93, -1.29, 22.24], [-5.54, -7.94, 22.52], [-3.92, -3.26, 22.87], [-5.48, -9.88, 23.39], [-5.45, -4.36, 23.55], [-5.41, -0.79, 23.64], [-3.93, -5.88, 23.91], [-3.92, -9.06, 24.49], [-5.5, -7.42, 24.9], [-0.78, -1.83, 6.68], [-2.35, -3.46, 6.82], [-2.35, -0.23, 7.38], [-10.2, -9.94, 8.08], [-10.2, -6.35, 7.98], [-10.2, -4.37, 7.97], [-11.77, -8.81, 8.55], [-0.78, -2.34, 8.94], [-2.35, -6.79, 9.18], [-2.35, -1.22, 9.53], [-2.35, -4.67, 9.43], [-10.2, -10.84, 9.85], [-10.2, -7.48, 10.65], [-11.77, -9.28, 11.02], [-10.2, -3.93, 11.06], [-2.35, -1.9, 11.44], [-2.35, -5.29, 12.22], [-10.2, -6.74, 12.63], [-10.2, -10.26, 12.63], [-0.78, -1.25, 12.72], [-2.35, -7.95, 13.19], [-10.2, -3.15, 13.58], [-11.77, -9.86, 14.06], [-2.35, -4.36, 14.14], [-2.35, -0.84, 14.14], [-10.2, -5.81, 14.56], [-10.2, -9.19, 15.35], [-2.35, -7.25, 15.69], [-0.78, -1.7, 15.8], [-2.35, -3.64, 16.14], [-2.35, -0.26, 16.93], [-10.2, -9.91, 17.35], [-10.2, -6.4, 17.35], [-10.2, -4.31, 17.43], [-11.77, -8.7, 17.9], [-0.78, -2.4, 18.3], [-2.35, -6.8, 18.77], [-2.35, -1.19, 18.85], [-2.35, -4.71, 18.85], [-10.2, -10.84, 19.27], [-10.19, -7.46, 20.03], [-11.77, -9.44, 20.4], [-10.2, -3.83, 20.45], [-2.33, -1.93, 20.89], [-2.33, -5.26, 21.64], [-10.21, -10.32, 22.06], [-10.21, -6.73, 21.98], [-0.78, -1.27, 22.2], [-2.34, -7.96, 22.48], [-10.2, -3.12, 23.3], [-11.8, -9.86, 23.45], [-2.38, -4.38, 23.58], [-2.37, -0.82, 23.74], [-10.23, -5.88, 23.9], [-10.21, -9.11, 24.75], [-2.39, -7.27, 24.86], [-3.89, -6.86, 37.98], [-3.88, -10.2, 37.83], [-5.44, -9.08, 35.11], [-2.31, -7.96, 35.32], [-3.88, -6.86, 32.4], [-3.88, -10.19, 32.4], [-5.81, -9.41, 29.82], [-2.48, -8.65, 29.9], [-3.79, -6.67, 28.08], [-4.19, -9.87, 27.17], [-3.89, -0.2, 37.98], [-3.88, -3.53, 37.83], [-5.44, -2.42, 35.11], [-2.31, -1.3, 35.32], [-3.88, -0.2, 32.4], [-3.88, -3.53, 32.4], [-5.3, -2.46, 29.63], [-2.56, -1.18, 28.5], [-4.11, -0.66, 25.72], [-3.71, -3.75, 26.64], [-7.02, -4.64, 37.98], [-7.02, -7.97, 37.83], [-8.58, -6.86, 35.11], [-5.45, -5.74, 35.32], [-7.02, -4.64, 32.4], [-7.02, -7.97, 32.4], [-9.23, -6.9, 29.44], [-6.1, -6.05, 29.89], [-6.94, -4.68, 27.03], [-7.09, -7.95, 27.49], [-10.16, -9.08, 37.98], [-7.02, -1.31, 37.83], [-8.58, -0.2, 35.11], [-8.58, -10.18, 35.32], [-10.16, -9.08, 32.4], [-7.02, -1.31, 32.4], [-8.9, -0.67, 29.55], [-8.86, -10.4, 29.78], [-10.33, -9.56, 27.11], [-7.06, -1.55, 27.11], [-0.75, -2.42, 37.98], [-10.16, -5.75, 37.83], [-2.3, -4.64, 35.11], [-8.58, -3.52, 35.32], [-0.74, -2.42, 32.4], [-10.16, -5.75, 32.4], [-2.19, -4.08, 29.66], [-8.45, -3.77, 29.67], [-0.54, -1.79, 25.5], [-10.19, -4.94, 26.85]], "largest_force_eV_per_A": 0.092}, "notes_on_the_results": {"warnings": ["The slab of CaSc₂O₄ carries a field, by which its levels are put 0.27 eV lower at the interface than in its middle. The values are less sure for that.", "CaSc₂O₄'s bare levels, and so the dipole, are those of its partly filled plane, and may be far from a real surface's. So may the line-up, where the crystals hardly bond.", "The joined cell has rearranged, moving an atom of Pr in PrHg by 1.7 Å, and another search could end elsewhere.", "In the joined cell, through much of the slab of PrHg, some distances between neighbours have changed by about 0.5 Å beyond any strain, so it may no longer have the structure that is named.", "Relaxation hadn't settled in the joined cell (0.09 eV/Å)."]}, "run_times": ["structure search with the learned potential PET-MAD and D3 (218 atoms): 278 s on 16 vCPUs (Intel Xeon).", "r²SCAN+rVV10 potentials and edges of a bulk crystal in our DFT code (28 atoms): 17 s on 16 vCPUs (Intel Xeon).", "HSE06 band edges of a bulk crystal in our DFT code (28 atoms): 17 s on 60 vCPUs (AMD EPYC).", "r²SCAN+rVV10 relaxation of a slab in our DFT code (218 atoms): 7,881 s on 16 vCPUs (Intel Xeon).", "r²SCAN+rVV10 relaxation of a slab in our DFT code, 2 runs (218 atoms): 8,369 to 9,338 s each on 16 vCPUs (Intel Xeon).", "r²SCAN+rVV10 single point of a slab in our DFT code (218 atoms): 3,426 s on 60 vCPUs (Intel Xeon).", "r²SCAN+rVV10 relaxation of a slab in our DFT code, 2 runs (50 to 168 atoms): 148 to 324 s each on 16 vCPUs (Intel Xeon).", "r²SCAN+rVV10 single point of a slab in our DFT code, 2 runs (50 to 168 atoms): 169 to 400 s each on 16 vCPUs (Intel Xeon)."]}